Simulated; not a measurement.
{"material": "P2₁/c As₂Se₃(010) on I-42d MgGeAs₂(001)", "family": "junctions of semiconductors and insulators", "design": {"substrate": "MgGeAs2", "film": "As2Se3", "fit": 1}, "method": "One abrupt interface between two stoichiometric slabs in vacuum, at 0 K, with the film strained to the substrate. Indices are on the axes of each space group's standard setting. Each crystal was relaxed beforehand in r²SCAN+rVV10 in VASP. The learned potential PET-MAD ranked its faces and endings, and with D3 chose the arrangement, and but for magnetic metals and some other magnets set the film's thinning and inner displacements and each slab's far face, which DFT holds as they are. r²SCAN+rVV10 in our DFT code (PAW, 480 eV, dipole correction) relaxed up to 6 Å on each side of the interface, and the same atoms of each slab alone, for up to three pairs of endings. The values are those of the pair with the highest work of separation less the cost of its two cuts, which is the potential's less what the bare slabs gain in DFT. Band edges are those of the unstrained bulk crystals in HSE06, plus any spin–orbit shift from r²SCAN in VASP, lined up by the atoms' potentials in each slab's middle, and followed to the interface along any field there.", "check_against_measurements": {"summary": "The valence offsets were compared with published measurements on 103 pairs, whatever face was measured, and the conduction offsets on 40, many of them derived from measured gaps. They were 0.91 and 0.93 eV off (root mean square). Half of the valence offsets were within 0.38 eV, but 19 missed by over 1 eV, and the worst by 3.9 eV. Sorted afterwards, those with a face that is said to be made neutral by a partly filled plane, or with a warning of a field, did no better than predicting no change, and those with a gap of over 6 eV were about 1.2 eV off. The work and the dipole are unchecked. About a fifth of the library was added after this comparison: most of its magnets, ordered alloys and semimetals, every crystal of over 24 atoms, and those with Pr, Nd or a noble gas.", "properties": {"valence offset": {"bar": "missed, with a mean error in a change of 0.92 eV, against a bar of 0.35 and 1.76 for predicting no change", "least_change_taken_as_resolved": "0.95 eV"}, "conduction offset": {"bar": "missed, with a mean error in a change of 0.70 eV, against a bar of 0.35 and 1.42 for predicting no change", "least_change_taken_as_resolved": "0.95 eV"}}}, "known_limit": "Our DFT code often warns that a k-mesh, which is shifted off Γ, lacks the crystal's symmetry. For 107 bulk crystals with that warning, the HSE06 gaps were within 0.1 eV of VASP's. Its effect on the slabs is untested.", "warnings": ["Nothing tests how far the two crystals would react in time, or whether this interface could be grown. Other faces, endings or oxygen contents can give very different values."], "caution": "Some of these results are doubtful; see the notes after them.", "substrate": {"formula": "MgGeAs2", "space_group": "I-42d", "lattice_lengths_A": [5.944, 5.944, 11.071], "face": "(001)", "cells_in_the_ending": 1, "outer_planes_before_relaxing": "As, MgGe at 1.4 Å, As₂ at 2.8 Å (the cut goes through a plane of As₂, and leaves it partly filled, with As)", "on_the_relaxed_bare_face": "each element's outermost atom lies at a depth of 0.0 Å for As, 0.8 Å for Mg and 1.4 Å for Ge", "hse06_gap_eV": 1.51, "r2scan_rvv10_gap_without_spin_orbit_coupling_eV": 1.25, "spin_orbit_coupling_included": true, "bare_ionisation_energy_eV": 5.24, "bare_electron_affinity_eV": 3.73}, "film": {"formula": "As2Se3", "space_group": "P2_1/c", "lattice_lengths_A": [4.306, 9.982, 12.828], "face": "(010)", "cells_in_the_ending": 1, "outer_planes_before_relaxing": "Se₂, As₂Se at 1.0 Å, As₂Se at 2.2 Å, Se₂ at 3.0 Å", "on_the_relaxed_bare_face": "each element's outermost atom lies at a depth of 0.0 Å for Se and 0.8 Å for As", "note": "The lattice lengths are the unstrained crystal's, and the bare levels the strained film's.", "hse06_gap_eV": 1.96, "r2scan_rvv10_gap_without_spin_orbit_coupling_eV": 1.47, "spin_orbit_coupling_included": true, "bare_ionisation_energy_eV": 5.7, "bare_electron_affinity_eV": 3.73}, "fit": "2 cells of As₂Se₃(010) on 3 of MgGeAs₂(001), with [100] along [110], in 106.0 Å² and 196 atoms; the film is strained by +4.0% and −2.4% in the plane and −0.6% along its normal", "values": {"valence_offset_eV": -0.13, "conduction_offset_eV": 0.32, "work_of_separation_J_per_m2": 0.65, "shortest_distance_across_A": 2.4, "interface_dipole_eV": 0.32, "alignment": "between types I and II, as the two valence edges are nearly level"}, "standard_errors": {}, "definitions": {"valence_offset_eV": "The film's valence edge less the substrate's.", "conduction_offset_eV": "The film's conduction edge less the substrate's.", "work_of_separation_J_per_m2": "The energy to part the interface into two relaxed slabs, with the film still strained.", "shortest_distance_across_A": "The shortest distance between an atom of the substrate and one of the film.", "interface_dipole_eV": "How far joining raises the film's levels against the substrate's, from where a common vacuum level puts them."}, "search": ["the learned potential PET-MAD, with D3's dispersion, relaxed 32 placings, and has a work of separation of 0.64 J/m² for this one", "MgGeAs₂ ends, before relaxing and in one cell of its face, in As, MgGe at 1.4 Å, As₂ at 2.8 Å (the cut goes through a plane of As₂, and leaves it partly filled, with As)", "As₂Se₃ ends, before relaxing and in one cell of its face, in Se₂, As₂Se at 1.0 Å, As₂Se at 2.2 Å, Se₂ at 3.0 Å"], "other_endings": [], "bonding": "shortest distance across 2.40 Å (Se–As, the film's atom first); contacts within 1.17 times their covalent radii and 0.7 Å of both atoms' shortest: Se–As 1.9 per nm² at 2.40–2.47 Å, As–As 0.9 per nm² at 2.51 Å, Se–Ge 0.9 per nm² at 2.57 Å, Se–Mg 5.7 per nm² at 2.57–3.00 Å, As–Mg 0.9 per nm² at 2.77 Å", "structure": {"cell_A": [[5.944, 5.944, 0.0], [-11.888, 5.944, 0.0], [0.0, 0.0, 60.48]], "symbols": "As Mg Ge As As Mg Ge As As Mg Ge As As Mg Ge As As Mg Ge As As Mg Ge As As Mg Ge As As Mg Ge As As Mg Ge As As Mg Ge As As Mg Ge As As Mg Ge As As Mg Ge As As Mg Ge As As Mg Ge As As Mg Ge As As Mg Ge As As Mg Ge As As Mg Ge As As Mg Ge As As Mg Ge As As Mg Ge As As Mg Ge As As Mg Ge As Se Se As As Se Se As As Se Se Se Se As As Se Se As As Se Se Se Se As As Se Se As As Se Se Se Se As As Se Se As As Se Se Se Se As As Se Se As As Se Se Se Se As As Se Se As As Se Se Se Se As As Se Se As As Se Se Se Se As As Se Se As As Se Se Se Se As As Se Se As As Se Se Se Se As As Se Se As As Se Se", "substrate_atoms": 96, "positions_from_the_learned_potential_A": [[-2.26, 10.01, 7.24], [-6.15, 9.25, 8.59], [-2.63, 5.51, 8.95], [-4.51, 10.55, 10.13], [-1.4, 7.3, 10.03], [-2.97, 8.87, 11.46], [-5.94, 5.97, 11.54], [-4.61, 7.43, 12.89], [-7.28, 4.46, 12.89], [-2.97, 5.94, 14.28], [-5.94, 8.92, 14.28], [-1.49, 7.58, 15.66], [-4.46, 10.26, 15.66], [-5.94, 5.94, 17.04], [-2.97, 8.92, 17.04], [-7.58, 4.46, 18.43], [-4.31, 7.43, 18.43], [-5.94, 8.92, 19.81], [-2.97, 5.94, 19.81], [-4.46, 10.55, 21.19], [-1.49, 7.28, 21.19], [-2.97, 8.92, 22.58], [-5.94, 5.94, 22.58], [-4.6, 7.45, 23.94], [-7.31, 4.44, 23.94], [-2.95, 6.01, 25.37], [-5.97, 8.91, 25.29], [-1.41, 7.56, 26.78], [-4.8, 10.3, 26.94], [-5.68, 6.13, 28.62], [-2.24, 9.6, 27.89], [-4.38, 8.68, 28.73], [3.68, 4.07, 7.24], [-0.21, 3.31, 8.59], [-8.57, 5.51, 8.95], [1.44, 4.6, 10.13], [-7.34, 7.3, 10.03], [-8.91, 8.87, 11.46], [0.0, 0.03, 11.54], [1.34, 1.49, 12.89], [-7.28, 10.4, 12.89], [-8.92, 5.94, 14.28], [0.0, 2.97, 14.28], [-7.43, 7.58, 15.66], [1.49, 4.31, 15.66], [0.0, 0.0, 17.04], [2.97, 2.97, 17.04], [4.31, 4.46, 18.43], [-10.26, 7.43, 18.43], [0.0, 2.97, 19.81], [-8.92, 5.94, 19.81], [1.49, 4.61, 21.19], [-7.43, 7.28, 21.19], [2.97, 2.97, 22.58], [0.0, 0.0, 22.58], [-10.46, 7.34, 24.01], [-7.33, 10.43, 23.98], [-8.9, 5.76, 25.53], [0.11, 3.04, 25.25], [-7.29, 7.46, 26.77], [1.4, 4.41, 26.86], [-0.82, 1.1, 29.16], [-9.21, 8.5, 27.63], [-10.04, 6.77, 29.05], [-2.26, 4.07, 7.24], [-6.15, 3.31, 8.59], [3.32, 5.51, 8.95], [-4.51, 4.6, 10.13], [-1.4, 1.36, 10.03], [-2.97, 2.93, 11.46], [0.0, 5.97, 11.54], [1.34, 7.43, 12.89], [-1.34, 4.46, 12.89], [2.97, 5.94, 14.28], [-5.94, 2.97, 14.28], [-1.49, 1.63, 15.66], [-4.46, 4.31, 15.66], [0.0, 5.94, 17.04], [-2.97, 2.97, 17.04], [-1.63, 4.46, 18.43], [1.63, 7.43, 18.43], [-5.94, 2.97, 19.81], [2.97, 5.94, 19.81], [-4.46, 4.61, 21.19], [-1.49, 1.34, 21.19], [-2.97, 2.97, 22.58], [0.0, 5.94, 22.58], [1.4, 7.41, 23.96], [-1.34, 4.47, 23.95], [3.01, 5.99, 25.49], [-0.03, 8.85, 25.27], [-1.39, 1.82, 26.68], [-4.71, 4.51, 26.62], [-0.14, 5.98, 28.72], [-3.13, 3.11, 27.72], [2.26, 7.12, 28.96], [-11.14, 6.15, 53.24], [-1.16, 8.09, 53.12], [0.64, 2.5, 52.37], [1.13, 7.97, 52.26], [-4.53, 8.7, 52.22], [1.4, 5.73, 51.27], [-4.8, 10.93, 51.18], [-2.36, 8.47, 51.09], [4.8, 5.1, 50.32], [-2.21, 6.17, 50.19], [-7.97, 5.56, 48.3], [2.86, 6.61, 48.04], [-1.85, 9.21, 47.43], [0.58, 6.72, 47.22], [-11.59, 6.0, 47.21], [-5.64, 3.03, 46.23], [-5.37, 9.7, 46.21], [1.12, 3.27, 46.01], [-3.08, 9.59, 45.39], [0.95, 5.56, 45.13], [-11.11, 6.06, 43.35], [-1.13, 7.97, 43.08], [0.61, 2.41, 42.46], [1.15, 7.86, 42.26], [-4.51, 8.58, 42.24], [1.43, 5.61, 41.26], [-4.79, 10.84, 41.25], [-2.36, 8.35, 41.05], [4.81, 5.0, 40.43], [-2.2, 6.06, 40.16], [-7.97, 5.56, 38.38], [2.86, 6.61, 38.12], [-1.85, 9.21, 37.5], [0.58, 6.72, 37.3], [-11.59, 6.0, 37.28], [-5.64, 3.03, 36.31], [-5.37, 9.7, 36.28], [1.12, 3.27, 36.08], [-3.08, 9.59, 35.47], [0.95, 5.56, 35.2], [-11.6, 5.94, 33.34], [-1.19, 7.97, 33.28], [0.35, 2.37, 32.76], [0.94, 7.46, 32.24], [-4.66, 8.33, 32.27], [0.69, 5.26, 31.31], [-4.68, 10.17, 30.69], [-2.51, 7.75, 31.3], [-7.07, 10.54, 30.16], [-2.68, 5.15, 29.18], [-8.16, 9.13, 53.24], [-4.13, 5.12, 53.12], [3.61, 5.47, 52.37], [-1.84, 4.99, 52.26], [-7.5, 5.73, 52.22], [-1.57, 2.75, 51.27], [-7.77, 7.96, 51.18], [-5.34, 5.5, 51.09], [1.83, 2.12, 50.32], [-5.18, 3.2, 50.19], [-5.0, 8.53, 48.3], [-0.11, 3.64, 48.04], [-4.82, 6.24, 47.43], [-2.4, 3.75, 47.22], [-8.62, 8.97, 47.21], [-2.67, 6.0, 46.23], [-8.34, 6.72, 46.21], [4.09, 6.24, 46.01], [-6.05, 6.61, 45.39], [-2.02, 2.58, 45.13], [-8.14, 9.04, 43.35], [-4.11, 5.0, 43.08], [3.58, 5.38, 42.46], [-1.83, 4.89, 42.26], [-7.48, 5.61, 42.24], [-1.54, 2.64, 41.26], [-7.77, 7.87, 41.25], [-5.33, 5.38, 41.05], [1.84, 2.03, 40.43], [-5.17, 3.09, 40.16], [-5.0, 8.53, 38.38], [-0.11, 3.64, 38.12], [-4.82, 6.24, 37.5], [-2.4, 3.75, 37.3], [-8.62, 8.97, 37.28], [-2.67, 6.0, 36.31], [-8.34, 6.72, 36.28], [4.09, 6.24, 36.08], [-6.05, 6.61, 35.47], [-2.02, 2.58, 35.2], [-7.89, 9.19, 33.53], [-4.63, 4.85, 32.59], [4.07, 5.48, 32.36], [-2.46, 5.24, 31.65], [-8.03, 5.74, 32.54], [-1.55, 2.27, 31.35], [-7.64, 7.84, 31.57], [-6.4, 4.84, 30.97], [1.96, 2.49, 30.8], [0.5, 8.41, 30.02]], "relaxed_positions_A": [[-2.26, 10.01, 7.24], [-6.15, 9.25, 8.59], [-2.63, 5.51, 8.95], [-4.51, 10.55, 10.13], [-1.4, 7.3, 10.03], [-2.97, 8.87, 11.46], [-5.94, 5.97, 11.54], [-4.61, 7.43, 12.89], [-7.28, 4.46, 12.89], [-2.97, 5.94, 14.28], [-5.94, 8.92, 14.28], [-1.49, 7.58, 15.66], [-4.46, 10.26, 15.66], [-5.94, 5.94, 17.04], [-2.97, 8.92, 17.04], [-7.58, 4.46, 18.43], [-4.31, 7.43, 18.43], [-5.94, 8.92, 19.81], [-2.97, 5.94, 19.81], [-4.46, 10.55, 21.19], [-1.49, 7.28, 21.19], [-2.97, 8.92, 22.58], [-5.94, 5.94, 22.58], [-4.6, 7.46, 23.93], [-7.32, 4.45, 23.96], [-2.94, 6.01, 25.34], [-5.99, 8.91, 25.29], [-1.43, 7.57, 26.78], [-4.85, 10.31, 26.96], [-5.55, 6.09, 28.67], [-2.25, 9.63, 27.83], [-4.33, 8.7, 28.74], [3.68, 4.07, 7.24], [-0.21, 3.31, 8.59], [-8.57, 5.51, 8.95], [1.44, 4.6, 10.13], [-7.34, 7.3, 10.03], [-8.91, 8.87, 11.46], [0.0, 0.03, 11.54], [1.34, 1.49, 12.89], [-7.28, 10.4, 12.89], [-8.92, 5.94, 14.28], [0.0, 2.97, 14.28], [-7.43, 7.58, 15.66], [1.49, 4.31, 15.66], [0.0, 0.0, 17.04], [2.97, 2.97, 17.04], [4.31, 4.46, 18.43], [-10.26, 7.43, 18.43], [0.0, 2.97, 19.81], [-8.92, 5.94, 19.81], [1.49, 4.61, 21.19], [-7.43, 7.28, 21.19], [2.97, 2.97, 22.58], [0.0, 0.0, 22.58], [-10.45, 7.34, 24.03], [-7.35, 10.44, 23.98], [-8.89, 5.76, 25.58], [0.11, 3.02, 25.28], [-7.28, 7.51, 26.84], [1.36, 4.45, 26.9], [-0.79, 1.04, 29.12], [-9.3, 8.44, 27.55], [-10.02, 6.7, 29.07], [-2.26, 4.07, 7.24], [-6.15, 3.31, 8.59], [3.32, 5.51, 8.95], [-4.51, 4.6, 10.13], [-1.4, 1.36, 10.03], [-2.97, 2.93, 11.46], [0.0, 5.97, 11.54], [1.34, 7.43, 12.89], [-1.34, 4.46, 12.89], [2.97, 5.94, 14.28], [-5.94, 2.97, 14.28], [-1.49, 1.63, 15.66], [-4.46, 4.31, 15.66], [0.0, 5.94, 17.04], [-2.97, 2.97, 17.04], [-1.63, 4.46, 18.43], [1.63, 7.43, 18.43], [-5.94, 2.97, 19.81], [2.97, 5.94, 19.81], [-4.46, 4.61, 21.19], [-1.49, 1.34, 21.19], [-2.97, 2.97, 22.58], [0.0, 5.94, 22.58], [1.39, 7.4, 23.95], [-1.32, 4.45, 23.95], [2.98, 5.99, 25.5], [-0.03, 8.85, 25.28], [-1.42, 1.81, 26.68], [-4.7, 4.52, 26.59], [-0.2, 6.01, 28.76], [-3.16, 3.09, 27.73], [2.27, 7.08, 28.98], [-11.12, 6.19, 53.22], [-1.14, 8.13, 53.1], [0.65, 2.53, 52.35], [1.14, 8.0, 52.24], [-4.51, 8.74, 52.2], [1.41, 5.76, 51.25], [-4.78, 10.97, 51.16], [-2.35, 8.5, 51.06], [4.81, 5.13, 50.3], [-2.2, 6.21, 50.16], [-7.96, 5.59, 48.28], [2.87, 6.65, 48.02], [-1.84, 9.25, 47.4], [0.59, 6.76, 47.2], [-11.58, 6.04, 47.18], [-5.63, 3.07, 46.21], [-5.35, 9.73, 46.18], [1.13, 3.3, 45.98], [-3.07, 9.62, 45.37], [0.96, 5.59, 45.11], [-11.1, 6.1, 43.32], [-1.12, 8.01, 43.06], [0.63, 2.44, 42.44], [1.16, 7.9, 42.24], [-4.5, 8.62, 42.22], [1.44, 5.65, 41.24], [-4.78, 10.87, 41.23], [-2.34, 8.39, 41.03], [4.82, 5.04, 40.4], [-2.18, 6.1, 40.14], [-7.96, 5.59, 38.35], [2.87, 6.65, 38.09], [-1.84, 9.25, 37.48], [0.59, 6.76, 37.28], [-11.58, 6.04, 37.26], [-5.63, 3.07, 36.28], [-5.35, 9.73, 36.26], [1.13, 3.3, 36.06], [-3.07, 9.62, 35.45], [0.96, 5.59, 35.18], [-11.6, 5.96, 33.31], [-1.17, 7.95, 33.31], [0.37, 2.38, 32.67], [0.92, 7.45, 32.21], [-4.64, 8.34, 32.34], [0.58, 5.27, 31.28], [-4.68, 10.18, 30.74], [-2.53, 7.74, 31.35], [-7.07, 10.49, 30.17], [-2.75, 5.15, 29.22], [-8.15, 9.16, 53.22], [-4.11, 5.16, 53.1], [3.63, 5.51, 52.35], [-1.83, 5.03, 52.24], [-7.49, 5.77, 52.2], [-1.56, 2.79, 51.25], [-7.75, 8.0, 51.16], [-5.32, 5.53, 51.06], [1.84, 2.16, 50.3], [-5.17, 3.23, 50.16], [-4.99, 8.57, 48.28], [-0.1, 3.68, 48.02], [-4.81, 6.28, 47.4], [-2.38, 3.78, 47.2], [-8.61, 9.01, 47.18], [-2.66, 6.04, 46.21], [-8.33, 6.76, 46.18], [4.1, 6.27, 45.98], [-6.04, 6.65, 45.37], [-2.01, 2.62, 45.11], [-8.13, 9.07, 43.32], [-4.09, 5.04, 43.06], [3.6, 5.42, 42.44], [-1.81, 4.93, 42.24], [-7.47, 5.65, 42.22], [-1.53, 2.68, 41.24], [-7.75, 7.9, 41.23], [-5.32, 5.42, 41.03], [1.85, 2.06, 40.4], [-5.16, 3.13, 40.14], [-4.99, 8.57, 38.35], [-0.1, 3.68, 38.09], [-4.81, 6.28, 37.48], [-2.38, 3.78, 37.28], [-8.61, 9.01, 37.26], [-2.66, 6.04, 36.28], [-8.33, 6.76, 36.26], [4.1, 6.27, 36.06], [-6.04, 6.65, 35.45], [-2.01, 2.62, 35.18], [-7.9, 9.24, 33.57], [-4.68, 4.79, 32.58], [4.06, 5.49, 32.33], [-2.5, 5.23, 31.69], [-8.07, 5.73, 32.58], [-1.52, 2.26, 31.26], [-7.64, 7.83, 31.64], [-6.46, 4.83, 30.97], [2.0, 2.51, 30.71], [0.48, 8.43, 30.01]], "largest_force_eV_per_A": 0.015}, "notes_on_the_results": {"warnings": ["MgGeAs₂'s bare levels, and so the dipole, are those of its partly filled plane, and may be far from a real surface's. So may the line-up, where the crystals hardly bond.", "The joined cell has rearranged, moving an atom of Mg in MgGeAs₂ by 1.6 Å and an atom of Se in As₂Se₃ by 1.5 Å, and another search could end elsewhere.", "The crystals have begun to react or mix, and the values include that. These atoms have lost at least half of their shortest bonds to their own crystal, and are bonded to the other: 1 Se of As₂Se₃ (from As to Ge).", "Alone, the slab of MgGeAs₂ has rearranged, moving an atom of As by 1.5 Å, much as in the joined cell. Its bare levels are that slab's, and the work is measured against it."]}, "run_times": ["structure search with the learned potential PET-MAD and D3 (196 atoms): 638 s on 16 vCPUs (AMD EPYC).", "r²SCAN+rVV10 potentials and edges of a bulk crystal in our DFT code, 2 runs (8 to 20 atoms): 6 to 7 s each on 16 vCPUs (AMD EPYC).", "HSE06 band edges of a bulk crystal in our DFT code, 2 runs (8 to 20 atoms): 21 to 35 s each on 16 vCPUs (AMD EPYC).", "r²SCAN+rVV10 relaxation of a slab in our DFT code, 3 runs (96 to 196 atoms): 91 to 706 s each on 16 vCPUs (AMD EPYC).", "r²SCAN+rVV10 single point of a slab in our DFT code, 3 runs (96 to 196 atoms): 89 to 576 s each on 16 vCPUs (AMD EPYC, Intel Xeon)."]}